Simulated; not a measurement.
{"formula": "LaAu2InSn", "space_group": "P4/nmm", "property": "Bader charges", "method": {"name": "r²SCAN, with Bader's analysis of the density", "program": "our DFT code", "known_error": "In our tests on over 100 crystals, our DFT code's and VASP's mean charges of an element differed by 0.01 e in the median, and by about 0.3 e at most, in perchlorates, where our DFT code's match a calculation with all the electrons."}, "notes": ["Sites are numbered by element in the order of the structure's list, and are given only where an element's atoms differ by 0.05 e or more.", "A Bader charge is not an oxidation state: in a salt it's usually smaller, and in an alloy it also counts how the atoms share the space.", "Our own script averages the atoms' charges, and gives any maximum of the density on a bond between two like atoms of a non-metal or metalloid to those atoms.", "Electrons between the atoms, as in an electride, count as an atom's unless the density has a maximum there.", "The values leave out spin–orbit coupling."], "structure": {"origin_choice": 2, "cell": {"a": 4.612, "c": 11.358}, "sites": [["La", "2c", 0.25, 0.25, 0.2366], ["Au", "2a", 0.75, 0.25, 0], ["Au", "2c", 0.25, 0.25, 0.6357], ["In", "2b", 0.75, 0.25, 0.5], ["Sn", "2c", 0.25, 0.25, 0.8676]], "relaxed_in": "r²SCAN", "starting_structure": "a guess, made by putting other elements into a known structure and scaling its cell"}, "values": {"mean_charges_e": {"La": 1.61, "Au": -1.11, "In": 0.37, "Sn": 0.23}, "charges_of_unlike_sites_e": {"Au1": -0.9, "Au2": -1.31}, "mean_basin_volumes_Å3": {"La": 24.3, "Au": 26.5, "In": 21.5, "Sn": 21.9}}, "ground_state": {"method": "r²SCAN", "program": "our DFT code", "energy_above_hull_meV_per_atom": 0, "magnetic_order": "none"}, "run_times": {"this_property": ["Our DFT code, r²SCAN single point with Bader charges (10 atoms, 384 k-points): 37 s on 4 vCPUs (Intel Xeon)."]}}